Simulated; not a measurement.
{"property": "nucleation of a metal on a surface: a small cluster, flat against heaped", "metal": "Nb", "atoms": 6, "substrate": "TiN(111), with a full layer of NH in the places of the next N", "series": ["Nb clusters on TiN(111), with a full layer of NH in the places of the next N, by the number of atoms", "Clusters of 6 atoms on TiN(111), with a full layer of NH in the places of the next N, by the metal", "Clusters of 6 Nb atoms, by the substrate"], "slab": "The slab was cut from the bulk crystal, with 7 atomic layers, of which 4 are Ti. The lowest 3 are held at the bulk's places. A held layer of O covers its back. Its cell has 120 atoms. The full, ordered layer is an idealised ending.", "method": "Plane-wave PAW DFT, with a dipole correction, a 3×3 k-mesh and 0.15 eV of Gaussian smearing, from which the energies are extrapolated to none. r²SCAN+rVV10 (cutoff 570 eV) chose the structures. RPBE (510 eV) and PBEsol (510 eV) relaxed those again wherever they give a value, with no wider search. All are on r²SCAN+rVV10's lattice. In the DFT code each final energy had a search for lower electronic states with collinear spins, which doesn't try every magnetic order. There is no spin–orbit, zero-point or thermal term, and no vibrations were calculated. The free atom is in each method's lowest state, which needn't be the real atom's.", "search": "The learned potentials PET-MAD-S v1.6.0 and PET-OMat-S v1.0.0 (with D3) and a third one relaxed 578 random, grown and altered starts, some of them as deep as the lone adatom, and any that split or came within 4.3 Å of its periodic image was dropped. r²SCAN+rVV10 at 450 eV on a 2×2 k-mesh shifted off Γ began to relax 25 of their low structures, and went on with 9, of which 4 had the full settings. A potential also chose some of the relaxations' steps, but every structure here ends on DFT's own forces (at most 0.06 eV/Å, or 0.08 in the other relaxed methods).", "definitions": "A cluster is heaped if an atom sits on top of others, or stands over 1.2 Å above one and clearly further from the slab, so an upright one counts. Any other is called flat, and can be tilted, puckered or even three-dimensional. Either may be a saddle. One under which a bond of the slab has parted counts apart, as reacted. Reactions, alloying and defects weren't searched for. But for their difference, the energies are of the lower of flat and heaped, and a positive binding is a gain.", "known_errors": "This method missed our own marks against measurements. In r²SCAN+rVV10, dimers' binding on metals had a median error of 47% (0.09 eV; always guessing the measured median gives 34%), too strong in 6 of 14, with the right sign in 10 of 11 changes over 0.1 eV. Lone atoms' binding, nearly all on metals, had a median error of 26% (0.53 eV; always guessing the measured median gives 15%), too strong in 21 of 26, with the right sign in 48 of 62 changes over 0.1 eV. Whether the flat cluster of six is the lower gave the observed wetting in 50 of 59 pairs, and wrongly said 'wets' in 9 and 'does not wet' in 0, while guessing that metals alone are wetted gets 50. No nitride, silica or passivated face was among these. A search of twice the effort from another seed, on 25 random pairs of this sort, ended over 0.1 eV lower for 8 of 129 structures and as much higher for 1 (by at most 1.2 eV, or 11% of that one's binding against free atoms). It found 6 forms that the first hadn't, and missed 3. With a denser mesh (and a metal one layer thicker) or a wider sheet, the binding per atom of 12 clusters of four against free atoms moved by at most 0.09 eV (2%). Heaped less flat moved by at most 0.11 eV (10% of its mean size), but for one case whose new search missed the lowest heap, by 2.0 eV.", "doubts": ["Some of these results are doubtful; see the notes after them."], "note": "Its flat form's atoms differ in height by 1.2 Å, so that form isn't a level layer.", "energies_eV": {"heaped less flat, for the whole cluster (positive if flat is lower)": {"r²SCAN+rVV10": -3.47}, "binding per atom, against lone adatoms": {"r²SCAN+rVV10": 0.44, "RPBE": 0.41, "PBEsol": 0.19}, "binding of the last atom, against a lone adatom": {"r²SCAN+rVV10": 0.55, "RPBE": 0.64, "PBEsol": 0.14}, "energy per atom over the bulk metal": {"r²SCAN+rVV10": 1.92, "RPBE": 1.75, "PBEsol": 1.76}, "binding per atom, against free atoms": {"r²SCAN+rVV10": 4.84, "RPBE": 4.64, "PBEsol": 5.94}, "binding against two clusters, of 4 and 2 atoms": {"r²SCAN+rVV10": 0.15, "RPBE": 0.66, "PBEsol": -0.27}, "binding against two clusters, of 3 and 3 atoms": {"r²SCAN+rVV10": 0.27, "RPBE": 0.94, "PBEsol": -0.6}}, "agreement_on_the_sign": {"binding per atom, against lone adatoms": "all 3 methods agree"}, "changes_of_form": ["In RPBE the flat cluster reacted with the surface.", "In PBEsol the flat cluster reacted with the surface."], "reacted_over_the_lowest_intact_in_r²SCAN+rVV10_eV": -13.1, "structures_in_r²SCAN+rVV10": {"surface_cell_ang": [[10.35, 0.0], [-5.17, 8.96]], "flat": {"shape": "planar", "raised_atoms": 0, "distances_between_neighbours_ang": [2.34, 2.42, 2.5, 2.61, 2.68, 2.77, 3.01, 3.27], "each_atom's_nearest_in_the_slab_ang": ["N 2.21, N 2.22, N 2.35, H 2.52", "H 2.03, N 2.20, N 2.44", "N 2.23, H 2.36", "N 2.19, H 2.28, N 2.36, H 2.40, H 2.52", "N 2.02, N 2.12, N 2.14", "N 2.00, N 2.07, N 2.15"], "heights_over_the_clean_slab's_highest_atom_but_H_ang": [1.63, 2.07, 2.36, 1.9, 1.19, 1.18], "largest_move_of_a_slab_atom_but_H_ang": 0.83, "bader_charge_e": 4.05, "atoms'_Hirshfeld_moments_muB": [0.1, 0.5, -0.1, 0.8, -0.2, 0.1], "moment_of_the_cell_muB": 1.3, "work_function_eV": 3.72, "binding_within_the_cluster_lifted_off_and_frozen_eV": 15.8, "binding_of_that_frozen_cluster_to_the_slab_eV": 9.78, "distance_to_its_periodic_image_ang": 4.9, "atoms_from_its_middle_ang": ["Nb -1.65 -0.80 -0.09", "Nb 0.68 -0.02 0.35", "Nb -0.23 -2.63 0.63", "Nb 2.03 -2.25 0.18", "Nb -1.57 2.18 -0.53", "Nb 0.74 3.53 -0.54"], "nearest_slab_atoms_ang": ["N 1.80 2.15 -1.52", "N -0.74 0.62 -1.52", "H 0.29 0.90 -1.41", "N -1.13 4.19 -1.09", "N -3.44 2.25 -1.53", "N 1.67 5.20 -1.53", "N 1.73 -0.79 -1.42", "N -0.90 -2.35 -1.48", "H 1.50 -4.25 -0.78", "N -3.44 -0.75 -1.61", "H -1.49 -3.18 -1.29", "N 1.67 -3.71 -1.65", "H 2.50 1.92 -0.78", "H 2.64 -0.35 -1.16", "H 1.91 5.70 -0.65", "H -4.06 2.07 -0.72", "H 3.68 -4.05 -0.42", "H -4.07 -0.72 -0.80", "H 4.51 -2.14 -0.67", "Ti -0.02 2.28 -2.90", "Ti -2.50 3.75 -2.70", "Ti -0.08 5.18 -2.70", "Ti -2.63 0.73 -2.81", "N 4.29 -2.17 -1.67", "Ti 2.61 3.74 -2.81", "Ti 2.56 -2.27 -2.77", "H -0.82 -5.31 -0.67", "Ti -0.04 -0.85 -2.84", "Ti -2.68 -2.25 -2.85"]}, "heaped": {"shape": "three-dimensional", "raised_atoms": 3, "distances_between_neighbours_ang": [2.4, 2.46, 2.52, 2.53, 2.62, 2.69, 2.75, 2.77, 2.87, 2.97, 3.04, 3.16], "each_atom's_nearest_in_the_slab_ang": ["N 2.17, N 2.18, N 2.22, H 2.42", "N 3.72", "H 3.16, N 3.54", "N 2.07, N 2.09, N 2.13", "N 2.09, N 2.15, N 2.16", "H 3.49"], "heights_over_the_clean_slab's_highest_atom_but_H_ang": [1.44, 3.65, 3.68, 1.21, 1.3, 3.92], "largest_move_of_a_slab_atom_but_H_ang": 0.84, "bader_charge_e": 2.57, "atoms'_Hirshfeld_moments_muB": [0.0, 0.0, 0.0, 0.0, 0.0, 0.0], "moment_of_the_cell_muB": 0.0, "work_function_eV": 3.08, "binding_within_the_cluster_lifted_off_and_frozen_eV": 20.23, "binding_of_that_frozen_cluster_to_the_slab_eV": 8.82, "distance_to_its_periodic_image_ang": 7.5, "atoms_from_its_middle_ang": ["Nb 0.48 1.15 -1.09", "Nb -1.05 -0.12 1.12", "Nb 1.34 -0.72 1.14", "Nb -1.98 -0.31 -1.32", "Nb 0.44 -1.61 -1.23", "Nb 0.77 1.60 1.39"], "nearest_slab_atoms_ang": ["N -1.50 -2.23 -1.91", "N -1.34 1.44 -2.26", "N 1.55 -0.24 -2.36", "N -3.84 -0.24 -2.37", "N 1.35 -3.20 -2.38", "N 1.33 2.71 -2.42", "H 1.61 3.23 -1.58", "H 2.43 -0.29 -1.79", "H 1.78 -3.68 -1.58", "H -4.46 -0.17 -1.56", "H -1.80 2.20 -1.73", "H -1.95 -2.91 -1.27", "Ti -2.95 -1.81 -3.53", "Ti -0.36 -0.22 -3.68", "Ti -0.44 -3.24 -3.50", "Ti -3.00 1.28 -3.64", "Ti 2.25 -1.76 -3.66", "Ti 2.26 1.27 -3.63", "Ti -0.39 2.80 -3.63"]}, "reacted": {"shape": "planar", "distances_between_neighbours_ang": [2.82, 2.82, 2.82, 2.82, 2.82, 2.82, 2.95, 2.95, 2.95], "each_atom's_nearest_in_the_slab_ang": ["H 1.97, H 1.97, H 2.07, N 2.12, N 2.13, N 2.13", "H 1.97, H 1.97, H 2.07, N 2.12, N 2.13, N 2.13", "H 1.99, H 1.99, N 2.02, N 2.02, N 2.12", "H 1.99, H 1.99, N 2.02, N 2.02, N 2.12", "H 1.97, H 1.97, H 2.07, N 2.12, N 2.13, N 2.13", "H 1.99, H 1.99, N 2.02, N 2.02, N 2.12"], "heights_over_the_clean_slab's_highest_atom_but_H_ang": [1.37, 1.37, 1.24, 1.24, 1.37, 1.24], "slab_bonds_parted": {"H–N": 7}, "largest_move_of_a_slab_atom_but_H_ang": 0.18, "bader_charge_e": 9.99, "atoms'_Hirshfeld_moments_muB": [0.0, 0.0, 0.0, 0.0, 0.0, 0.0], "moment_of_the_cell_muB": 0.0, "work_function_eV": 3.93, "distance_to_its_periodic_image_ang": 5.4, "atoms_from_its_middle_ang": ["Nb -0.85 1.47 0.07", "Nb -0.85 -1.47 0.07", "Nb -3.25 0.00 -0.07", "Nb 1.62 -2.81 -0.07", "Nb 1.70 0.00 0.07", "Nb 1.62 2.81 -0.07"], "nearest_slab_atoms_ang": ["H 2.16 1.47 1.30", "H 0.19 2.61 1.29", "H -2.35 1.14 1.29", "H 2.16 -1.47 1.30", "H 0.19 -2.61 1.29", "H -2.35 -1.14 1.29", "N -0.06 -3.01 -1.17", "N -2.58 -1.56 -1.17", "N -0.06 3.01 -1.17", "N 2.64 -1.45 -1.17", "N -2.58 1.56 -1.17", "N 2.64 1.45 -1.17", "H 0.00 0.00 1.25", "N 0.00 0.00 -1.21", "N -5.07 0.00 -1.16", "N 2.53 4.39 -1.16", "N 2.53 -4.39 -1.16", "H 2.84 -4.91 -0.33", "H -5.67 0.00 -0.33", "H 2.84 4.91 -0.33", "Ti 0.88 1.52 -2.42", "Ti -1.76 0.00 -2.42", "Ti 0.88 -1.52 -2.42", "Ti -1.71 -2.96 -2.34", "Ti 3.42 0.00 -2.34", "Ti -1.71 2.96 -2.34", "Ti -4.28 -1.55 -2.39", "Ti 0.80 4.48 -2.39", "Ti 3.48 2.93 -2.39", "Ti -4.28 1.55 -2.39", "Ti 3.48 -2.93 -2.39", "Ti 0.80 -4.48 -2.39"]}}, "lone_adatom": {"binding_against_the_free_atom_eV": {"r²SCAN+rVV10": 4.4, "RPBE": 4.22, "PBEsol": 5.75}, "in_r²SCAN+rVV10": {"each_atom's_nearest_in_the_slab_ang": ["N 1.97, N 1.97, N 1.97"], "heights_over_the_clean_slab's_highest_atom_but_H_ang": [1.06], "largest_move_of_a_slab_atom_but_H_ang": 0.22, "bader_charge_e": 1.33, "atoms'_Hirshfeld_moments_muB": [0.0], "moment_of_the_cell_muB": 0.0, "work_function_eV": 2.72}}, "free_atom's_unpaired_electrons": {"r²SCAN+rVV10": 5.0, "RPBE": 5.0, "PBEsol": 5.0}, "bulk_metal_cohesive_energy_eV": {"r²SCAN+rVV10": 6.76, "RPBE": 6.39, "PBEsol": 7.7}, "clean_slab_in_r²SCAN+rVV10": {"work_function_eV": 2.51}, "other_runs": "Those of the lone adatom, the clean slab and the other references are in this pair's record of two atoms, and each smaller cluster's in its own.", "notes_on_the_results": {"doubts": ["With 4, 5 and 6 Nb a learned potential gave a lower structure that came too near its periodic image, such as an endless chain, so a larger cell may hold a lower and longer shape.", "With 1, 2, 3, 4, 5 and 6 Nb a reacted structure lies lower in r²SCAN+rVV10, so the intact ones that the energies use are only metastable.", "The program questioned the state or energy of the free atom in PBEsol (fractionally_occupied_shell)."]}, "run_times": ["relaxations with a learned potential, and not DFT, 5 runs (126 atoms): 1 to 47 s each on one shared H100.", "search for a cluster's structures on the learned potential PET-MAD-S v1.6.0 (126 atoms): 1,035 s on 8 vCPUs (AMD EPYC).", "search for a cluster's structures on the learned potential PET-OMat-S v1.0.0 (126 atoms): 863 s on 8 vCPUs (AMD EPYC).", "r²SCAN+rVV10 points of a first look at a cluster, in the DFT code, 7 runs (126 atoms): 11 to 15 s each on one H100.", "r²SCAN+rVV10 points of a first look at a cluster (first steps chosen on PET-MAD-S v1.6.0, corrected to them), in the DFT code, 8 runs (126 atoms): 19 to 35 s each on one H100.", "r²SCAN+rVV10 points of a first look at a cluster (first steps chosen on PET-OMat-S v1.0.0, corrected to them), in the DFT code, 10 runs (126 atoms): 18 to 28 s each on one H100.", "r²SCAN+rVV10 points that relax a cluster (first steps chosen on PET-MAD-S v1.6.0, corrected to them), in the DFT code, 6 runs (126 atoms): 17 to 54 s each on one H100.", "r²SCAN+rVV10 points that relax a cluster (first steps chosen on PET-OMat-S v1.0.0, corrected to them), in the DFT code, 3 runs (126 atoms): 21 to 24 s each on one H100.", "r²SCAN+rVV10 points that relax a cluster, with the search for lower states (first steps chosen on PET-MAD-S v1.6.0, corrected to them), in the DFT code, 4 runs (126 atoms): 78 to 197 s each on one H100.", "search for a cluster's structures at the lone adatom's depth, on the learned potential PET-MAD-S v1.6.0, 3 runs (126 atoms): 265 to 411 s each on 16 vCPUs (AMD EPYC).", "search for a cluster's structures at the lone adatom's depth, on the learned potential PET-OMat-S v1.0.0, 3 runs (126 atoms): 169 to 237 s each on 16 vCPUs (AMD EPYC, Intel Xeon).", "RPBE points that relax a cluster, with the search for lower states (first steps chosen on PET-MAD-S v1.6.0, corrected to them), in the DFT code, 2 runs (126 atoms): 52 to 132 s each on one H100.", "PBEsol points that relax a cluster, with the search for lower states (first steps chosen on PET-MAD-S v1.6.0, corrected to them), in the DFT code, 2 runs (126 atoms): 49 to 122 s each on one H100.", "r²SCAN+rVV10 single points of a cluster lifted off its slab, with the search for lower states, in the DFT code, 2 runs (6 atoms): 14 to 26 s each on one H100."]}